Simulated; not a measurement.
{"material": "P3₁21 Te(10-10) on C2/m As₂Te₃(201)", "family": "junctions of semiconductors and insulators", "design": {"substrate": "As2Te3", "film": "Te", "fit": 1}, "method": "One abrupt interface between two stoichiometric slabs in vacuum, at 0 K, with the film strained to the substrate. Indices are on the axes of each space group's standard setting. Each crystal was relaxed beforehand in r²SCAN+rVV10 in VASP. The learned potential PET-MAD ranked its faces and endings, and with D3 chose the arrangement, and but for magnetic metals and some other magnets set the film's thinning and inner displacements and each slab's far face, which DFT holds as they are. r²SCAN+rVV10 in our DFT code (PAW, 480 eV, dipole correction) relaxed up to 6 Å on each side of the interface, and the same atoms of each slab alone, for up to three pairs of endings. The values are those of the pair with the highest work of separation less the cost of its two cuts, which is the potential's less what the bare slabs gain in DFT. Band edges are those of the unstrained bulk crystals in HSE06, plus any spin–orbit shift from r²SCAN in VASP, lined up by the atoms' potentials in each slab's middle, and followed to the interface along any field there.", "check_against_measurements": {"summary": "The valence offsets were compared with published measurements on 103 pairs, whatever face was measured, and the conduction offsets on 40, many of them derived from measured gaps. They were 0.91 and 0.93 eV off (root mean square). Half of the valence offsets were within 0.38 eV, but 19 missed by over 1 eV, and the worst by 3.9 eV. Sorted afterwards, those with a face that is said to be made neutral by a partly filled plane, or with a warning of a field, did no better than predicting no change, and those with a gap of over 6 eV were about 1.2 eV off. The work and the dipole are unchecked. About a fifth of the library was added after this comparison: most of its magnets, ordered alloys and semimetals, every crystal of over 24 atoms, and those with Pr, Nd or a noble gas.", "properties": {"valence offset": {"bar": "missed, with a mean error in a change of 0.92 eV, against a bar of 0.35 and 1.76 for predicting no change", "least_change_taken_as_resolved": "0.95 eV"}, "conduction offset": {"bar": "missed, with a mean error in a change of 0.70 eV, against a bar of 0.35 and 1.42 for predicting no change", "least_change_taken_as_resolved": "0.95 eV"}}}, "known_limit": "Our DFT code often warns that a k-mesh, which is shifted off Γ, lacks the crystal's symmetry. For 107 bulk crystals with that warning, the HSE06 gaps were within 0.1 eV of VASP's. Its effect on the slabs is untested.", "warnings": ["Spin–orbit coupling may close or invert As₂Te₃'s gap, which these edges don't allow for, so they may be out by a few tenths of an eV.", "Nothing tests how far the two crystals would react in time, or whether this interface could be grown. Other faces, endings or oxygen contents can give very different values."], "substrate": {"formula": "As2Te3", "space_group": "C2/m", "lattice_lengths_A": [14.653, 4.022, 10.022], "face": "(201)", "cells_in_the_ending": 1, "outer_planes_before_relaxing": "Te, Te at 0.6 Å, AsTe at 1.3 Å, As at 1.9 Å", "on_the_relaxed_bare_face": "each element's outermost atom lies at a depth of 0.0 Å for Te and 1.4 Å for As", "hse06_gap_eV": 0.67, "r2scan_rvv10_gap_without_spin_orbit_coupling_eV": 0.57, "spin_orbit_coupling_included": true, "bare_ionisation_energy_eV": 4.98, "bare_electron_affinity_eV": 4.31}, "film": {"formula": "Te", "space_group": "P3_121", "lattice_lengths_A": [4.467, 4.467, 5.95], "face": "(10-10)", "cells_in_the_ending": 1, "outer_planes_before_relaxing": "Te, Te at 1.0 Å, Te at 2.1 Å", "note": "The lattice lengths are the unstrained crystal's, and the bare levels the strained film's.", "hse06_gap_eV": 0.41, "r2scan_rvv10_gap_without_spin_orbit_coupling_eV": 0.34, "spin_orbit_coupling_included": true, "bare_ionisation_energy_eV": 4.68, "bare_electron_affinity_eV": 4.27}, "fit": "6 cells of Te(10-10) on 3 of As₂Te₃(201), with [0001] along [010], in 155.4 Å² and 228 atoms; the film is strained by +1.4% and −3.9% in the plane and +1.0% along its normal", "values": {"valence_offset_eV": 0.36, "conduction_offset_eV": 0.11, "work_of_separation_J_per_m2": 0.25, "shortest_distance_across_A": 3.45, "interface_dipole_eV": 0.07, "alignment": "between types I and II, as the two conduction edges are nearly level"}, "standard_errors": {}, "definitions": {"valence_offset_eV": "The film's valence edge less the substrate's.", "conduction_offset_eV": "The film's conduction edge less the substrate's.", "work_of_separation_J_per_m2": "The energy to part the interface into two relaxed slabs, with the film still strained.", "shortest_distance_across_A": "The shortest distance between an atom of the substrate and one of the film.", "interface_dipole_eV": "How far joining raises the film's levels against the substrate's, from where a common vacuum level puts them."}, "search": ["the learned potential PET-MAD, with D3's dispersion, relaxed 32 placings, and has a work of separation of 0.26 J/m² for this one", "As₂Te₃ ends, before relaxing and in one cell of its face, in Te, Te at 0.6 Å, AsTe at 1.3 Å, As at 1.9 Å", "Te ends, before relaxing and in one cell of its face, in Te, Te at 1.0 Å, Te at 2.1 Å", "Te is chiral, and the search may have laid it in either hand"], "other_endings": [], "bonding": "shortest distance across 3.45 Å (Te–Te, the film's atom first); contacts within 1.17 times their covalent radii and 0.7 Å of both atoms' shortest: none", "structure": {"cell_A": [[-12.065, 0.0, 0.0], [-6.032, -12.884, 0.0], [0.0, 0.0, 60.48]], "symbols": "Te Te As Te As As Te As Te Te Te Te As Te As As Te As Te Te Te Te As Te As As Te As Te Te Te Te As Te As As Te As Te Te Te Te As Te As As Te As Te Te Te Te As Te As As Te As Te Te Te Te As Te As As Te As Te Te Te Te As Te As As Te As Te Te Te Te As Te As As Te As Te Te Te Te As Te As As Te As Te Te Te Te As Te As As Te As Te Te Te Te As Te As As Te As Te Te Te Te Te Te Te Te Te Te Te Te Te Te Te Te Te Te Te Te Te Te Te Te Te Te Te Te Te Te Te Te Te Te Te Te Te Te Te Te Te Te Te Te Te Te Te Te Te Te Te Te Te Te Te Te Te Te Te Te Te Te Te Te Te Te Te Te Te Te Te Te Te Te Te Te Te Te Te Te Te Te Te Te Te Te Te Te Te Te Te Te Te Te Te Te Te Te Te Te Te Te Te Te Te Te Te Te Te Te", "substrate_atoms": 120, "positions_from_the_learned_potential_A": [[-14.07, -12.17, 7.45], [-12.06, -8.79, 8.01], [-12.05, -1.55, 8.76], [-14.08, -5.15, 8.71], [-12.07, -11.18, 9.3], [-14.08, -8.05, 9.89], [-2.0, -1.14, 10.5], [-12.06, -4.76, 10.49], [-14.07, -10.43, 11.19], [-12.06, -7.06, 11.78], [-2.01, -3.83, 13.1], [-12.06, -0.46, 13.74], [-14.08, -6.16, 14.34], [-12.06, -9.83, 14.48], [-12.06, -2.9, 15.02], [-12.06, -12.61, 15.59], [-12.06, -5.69, 16.13], [-14.08, -9.36, 16.27], [-2.01, -2.17, 16.87], [-14.08, -11.69, 17.51], [-12.06, -8.46, 18.78], [-14.08, -5.09, 19.42], [-12.06, -10.79, 20.02], [-12.06, -1.57, 20.16], [-14.08, -7.53, 20.7], [-12.06, -4.36, 21.27], [-14.08, -10.32, 21.81], [-2.01, -1.1, 21.96], [-12.06, -6.8, 22.55], [-2.01, -3.43, 23.19], [-12.06, -0.22, 24.54], [-12.08, -9.72, 25.09], [-12.07, -2.51, 25.82], [-14.07, -6.12, 25.77], [-12.08, -12.11, 26.41], [-14.09, -8.95, 26.98], [-2.0, -2.1, 27.65], [-12.07, -5.7, 27.53], [-14.07, -11.35, 28.28], [-12.04, -7.95, 28.84], [-10.05, -12.17, 7.45], [-8.04, -8.79, 8.01], [-8.03, -1.55, 8.76], [-10.06, -5.15, 8.71], [-8.04, -11.18, 9.3], [-10.06, -8.05, 9.89], [-10.04, -1.14, 10.5], [-8.04, -4.76, 10.49], [-10.05, -10.43, 11.19], [-8.04, -7.06, 11.78], [-10.05, -3.83, 13.1], [-8.04, -0.46, 13.74], [-10.05, -6.16, 14.34], [-8.04, -9.83, 14.48], [-8.04, -2.9, 15.02], [-8.04, -12.61, 15.59], [-8.04, -5.69, 16.13], [-10.05, -9.36, 16.27], [-10.05, -2.17, 16.87], [-10.05, -11.69, 17.51], [-8.04, -8.46, 18.78], [-10.05, -5.09, 19.42], [-8.04, -10.79, 20.02], [-8.04, -1.57, 20.16], [-10.05, -7.53, 20.7], [-8.04, -4.36, 21.27], [-10.05, -10.32, 21.81], [-10.05, -1.1, 21.96], [-8.04, -6.8, 22.55], [-10.05, -3.43, 23.19], [-8.06, -0.23, 24.54], [-8.07, -9.75, 25.06], [-8.04, -2.52, 25.83], [-10.08, -6.11, 25.75], [-8.05, -12.1, 26.41], [-10.07, -8.95, 26.96], [-10.07, -2.13, 27.6], [-8.05, -5.67, 27.46], [-10.07, -11.37, 28.23], [-8.02, -7.94, 28.75], [-6.03, -12.17, 7.45], [-16.08, -8.79, 8.01], [-4.01, -1.55, 8.76], [-6.04, -5.15, 8.71], [-16.09, -11.18, 9.3], [-6.04, -8.05, 9.89], [-6.02, -1.14, 10.5], [-4.02, -4.76, 10.49], [-6.03, -10.43, 11.19], [-4.02, -7.06, 11.78], [-6.03, -3.83, 13.1], [-4.02, -0.46, 13.74], [-6.03, -6.16, 14.34], [-16.09, -9.83, 14.48], [-4.02, -2.9, 15.02], [-16.09, -12.61, 15.59], [-4.02, -5.69, 16.13], [-6.03, -9.36, 16.27], [-6.03, -2.17, 16.87], [-6.03, -11.69, 17.51], [-4.02, -8.46, 18.78], [-6.03, -5.09, 19.42], [-16.09, -10.79, 20.02], [-4.02, -1.57, 20.16], [-6.03, -7.53, 20.7], [-4.02, -4.36, 21.27], [-6.03, -10.32, 21.81], [-6.03, -1.1, 21.96], [-4.02, -6.8, 22.55], [-6.03, -3.43, 23.19], [-4.02, -0.24, 24.54], [-16.06, -9.75, 25.08], [-4.02, -2.51, 25.88], [-6.05, -6.12, 25.71], [-16.1, -12.11, 26.44], [-6.04, -8.96, 26.95], [-6.05, -2.1, 27.63], [-4.05, -5.66, 27.45], [-6.04, -11.33, 28.3], [-4.08, -7.93, 28.76], [-11.34, -12.15, 53.03], [-13.37, -10.45, 52.11], [-15.39, -12.19, 51.01], [-11.5, -10.06, 49.05], [-13.55, -12.63, 48.04], [-15.56, -10.08, 47.02], [-11.54, -12.23, 45.15], [-13.55, -10.48, 44.13], [-15.56, -12.23, 43.11], [-11.54, -10.08, 41.24], [-13.55, -12.63, 40.22], [-15.56, -10.08, 39.2], [-11.54, -12.23, 37.34], [-13.55, -10.48, 36.31], [-15.6, -12.22, 35.3], [-11.74, -10.04, 33.49], [-13.68, -12.58, 32.31], [-15.76, -10.12, 31.51], [-17.37, -12.15, 53.03], [-7.34, -10.45, 52.11], [-9.36, -12.19, 51.01], [-5.47, -10.06, 49.05], [-7.52, -12.63, 48.04], [-9.53, -10.08, 47.02], [-17.57, -12.23, 45.15], [-7.52, -10.48, 44.13], [-9.53, -12.23, 43.11], [-5.5, -10.08, 41.24], [-7.52, -12.63, 40.22], [-9.53, -10.08, 39.2], [-17.57, -12.23, 37.34], [-7.52, -10.48, 36.31], [-9.57, -12.22, 35.29], [-5.72, -10.08, 33.53], [-7.69, -12.55, 32.22], [-9.73, -9.95, 31.5], [-11.34, -3.56, 53.03], [-1.31, -1.86, 52.11], [-3.33, -3.6, 51.01], [-11.5, -1.47, 49.05], [-13.55, -4.04, 48.04], [-3.5, -1.49, 47.02], [-11.54, -3.64, 45.15], [-1.49, -1.89, 44.13], [-3.5, -3.64, 43.11], [-11.54, -1.49, 41.24], [-13.55, -4.04, 40.22], [-3.5, -1.49, 39.2], [-11.54, -3.64, 37.34], [-1.49, -1.89, 36.31], [-3.51, -3.63, 35.3], [-11.69, -1.42, 33.28], [-13.69, -3.92, 32.22], [-3.68, -1.37, 31.23], [-5.31, -3.56, 53.03], [-7.34, -1.86, 52.11], [-9.36, -3.6, 51.01], [-5.47, -1.47, 49.05], [-7.52, -4.04, 48.04], [-9.53, -1.49, 47.02], [-5.5, -3.64, 45.15], [-7.52, -1.89, 44.13], [-9.53, -3.64, 43.11], [-5.5, -1.49, 41.24], [-7.52, -4.04, 40.22], [-9.53, -1.49, 39.2], [-5.5, -3.64, 37.34], [-7.52, -1.89, 36.31], [-9.56, -3.61, 35.3], [-5.63, -1.48, 33.28], [-7.7, -4.0, 32.16], [-9.73, -1.31, 31.26], [-11.34, -7.86, 53.03], [-13.37, -6.15, 52.11], [-15.39, -7.9, 51.01], [-11.5, -5.76, 49.05], [-13.55, -8.33, 48.04], [-3.5, -5.79, 47.02], [-11.54, -7.94, 45.15], [-13.55, -6.19, 44.13], [-15.56, -7.93, 43.11], [-11.54, -5.79, 41.24], [-13.55, -8.33, 40.22], [-3.5, -5.79, 39.2], [-11.54, -7.94, 37.34], [-13.55, -6.19, 36.31], [-15.6, -7.9, 35.3], [-11.71, -5.7, 33.28], [-13.77, -8.32, 32.4], [-3.69, -5.61, 31.31], [-5.31, -7.86, 53.03], [-7.34, -6.15, 52.11], [-9.36, -7.9, 51.01], [-5.47, -5.76, 49.05], [-7.52, -8.33, 48.04], [-9.53, -5.79, 47.02], [-5.5, -7.94, 45.15], [-7.52, -6.19, 44.13], [-9.53, -7.93, 43.11], [-5.5, -5.79, 41.24], [-7.52, -8.33, 40.22], [-9.53, -5.79, 39.2], [-5.5, -7.94, 37.34], [-7.52, -6.19, 36.31], [-9.56, -7.91, 35.3], [-5.68, -5.67, 33.33], [-7.66, -8.28, 32.47], [-9.73, -5.71, 31.23]], "relaxed_positions_A": [[-14.07, -12.17, 7.45], [-12.06, -8.79, 8.01], [-12.05, -1.55, 8.76], [-14.08, -5.15, 8.71], [-12.07, -11.18, 9.3], [-14.08, -8.05, 9.89], [-2.0, -1.14, 10.5], [-12.06, -4.76, 10.49], [-14.07, -10.43, 11.19], [-12.06, -7.06, 11.78], [-2.01, -3.83, 13.1], [-12.06, -0.46, 13.74], [-14.08, -6.16, 14.34], [-12.06, -9.83, 14.48], [-12.06, -2.9, 15.02], [-12.06, -12.61, 15.59], [-12.06, -5.69, 16.13], [-14.08, -9.36, 16.27], [-2.01, -2.17, 16.87], [-14.08, -11.69, 17.51], [-12.06, -8.46, 18.78], [-14.08, -5.09, 19.42], [-12.06, -10.79, 20.02], [-12.06, -1.57, 20.16], [-14.08, -7.53, 20.7], [-12.06, -4.36, 21.27], [-14.08, -10.32, 21.81], [-2.01, -1.1, 21.96], [-12.06, -6.8, 22.55], [-2.01, -3.43, 23.19], [-12.06, -0.18, 24.51], [-12.07, -9.7, 25.14], [-12.08, -2.5, 25.75], [-14.06, -6.27, 25.69], [-12.07, -12.13, 26.42], [-14.07, -8.97, 27.01], [-2.0, -2.06, 27.57], [-12.07, -5.72, 27.45], [-14.07, -11.39, 28.29], [-12.07, -7.89, 28.87], [-10.05, -12.17, 7.45], [-8.04, -8.79, 8.01], [-8.03, -1.55, 8.76], [-10.06, -5.15, 8.71], [-8.04, -11.18, 9.3], [-10.06, -8.05, 9.89], [-10.04, -1.14, 10.5], [-8.04, -4.76, 10.49], [-10.05, -10.43, 11.19], [-8.04, -7.06, 11.78], [-10.05, -3.83, 13.1], [-8.04, -0.46, 13.74], [-10.05, -6.16, 14.34], [-8.04, -9.83, 14.48], [-8.04, -2.9, 15.02], [-8.04, -12.61, 15.59], [-8.04, -5.69, 16.13], [-10.05, -9.36, 16.27], [-10.05, -2.17, 16.87], [-10.05, -11.69, 17.51], [-8.04, -8.46, 18.78], [-10.05, -5.09, 19.42], [-8.04, -10.79, 20.02], [-8.04, -1.57, 20.16], [-10.05, -7.53, 20.7], [-8.04, -4.36, 21.27], [-10.05, -10.32, 21.81], [-10.05, -1.1, 21.96], [-8.04, -6.8, 22.55], [-10.05, -3.43, 23.19], [-8.06, -0.19, 24.51], [-8.08, -9.71, 25.12], [-8.04, -2.51, 25.76], [-10.08, -6.27, 25.69], [-8.05, -12.12, 26.43], [-10.07, -8.97, 27.03], [-10.06, -2.09, 27.53], [-8.03, -5.71, 27.37], [-10.07, -11.42, 28.25], [-8.0, -7.88, 28.79], [-6.03, -12.17, 7.45], [-16.08, -8.79, 8.01], [-4.01, -1.55, 8.76], [-6.04, -5.15, 8.71], [-16.09, -11.18, 9.3], [-6.04, -8.05, 9.89], [-6.02, -1.14, 10.5], [-4.02, -4.76, 10.49], [-6.03, -10.43, 11.19], [-4.02, -7.06, 11.78], [-6.03, -3.83, 13.1], [-4.02, -0.46, 13.74], [-6.03, -6.16, 14.34], [-16.09, -9.83, 14.48], [-4.02, -2.9, 15.02], [-16.09, -12.61, 15.59], [-4.02, -5.69, 16.13], [-6.03, -9.36, 16.27], [-6.03, -2.17, 16.87], [-6.03, -11.69, 17.51], [-4.02, -8.46, 18.78], [-6.03, -5.09, 19.42], [-16.09, -10.79, 20.02], [-4.02, -1.57, 20.16], [-6.03, -7.53, 20.7], [-4.02, -4.36, 21.27], [-6.03, -10.32, 21.81], [-6.03, -1.1, 21.96], [-4.02, -6.8, 22.55], [-6.03, -3.43, 23.19], [-4.02, -0.21, 24.52], [-16.06, -9.72, 25.14], [-4.03, -2.51, 25.81], [-6.04, -6.27, 25.63], [-16.09, -12.12, 26.46], [-6.04, -8.97, 26.98], [-6.05, -2.05, 27.57], [-4.04, -5.7, 27.36], [-6.04, -11.36, 28.3], [-4.07, -7.9, 28.78], [-11.38, -12.14, 52.97], [-13.42, -10.43, 52.05], [-15.43, -12.18, 50.95], [-11.54, -10.04, 48.99], [-13.59, -12.61, 47.98], [-15.6, -10.06, 46.96], [-11.58, -12.21, 45.09], [-13.59, -10.46, 44.07], [-15.6, -12.21, 43.05], [-11.58, -10.07, 41.19], [-13.59, -12.61, 40.17], [-15.6, -10.06, 39.15], [-11.58, -12.21, 37.28], [-13.59, -10.46, 36.26], [-15.62, -12.22, 35.24], [-11.71, -10.06, 33.49], [-13.66, -12.58, 32.33], [-15.74, -10.11, 31.51], [-17.41, -12.14, 52.97], [-7.38, -10.43, 52.05], [-9.4, -12.18, 50.95], [-5.51, -10.04, 48.99], [-7.56, -12.61, 47.98], [-9.57, -10.06, 46.96], [-17.61, -12.21, 45.09], [-7.56, -10.46, 44.07], [-9.57, -12.21, 43.05], [-5.55, -10.07, 41.19], [-7.56, -12.61, 40.17], [-9.57, -10.06, 39.15], [-17.61, -12.21, 37.28], [-7.56, -10.46, 36.26], [-9.6, -12.21, 35.24], [-5.67, -10.1, 33.52], [-7.67, -12.56, 32.28], [-9.7, -9.97, 31.52], [-11.38, -3.55, 52.97], [-1.35, -1.84, 52.05], [-3.37, -3.59, 50.95], [-11.54, -1.45, 48.99], [-13.59, -4.02, 47.98], [-3.54, -1.47, 46.96], [-11.58, -3.62, 45.09], [-1.53, -1.87, 44.07], [-3.54, -3.62, 43.05], [-11.58, -1.48, 41.19], [-13.59, -4.02, 40.17], [-3.54, -1.47, 39.15], [-11.58, -3.62, 37.28], [-1.53, -1.87, 36.26], [-3.56, -3.62, 35.24], [-11.66, -1.43, 33.31], [-13.68, -3.93, 32.28], [-3.66, -1.38, 31.27], [-5.35, -3.55, 52.97], [-7.38, -1.84, 52.05], [-9.4, -3.59, 50.95], [-5.51, -1.45, 48.99], [-7.56, -4.02, 47.98], [-9.57, -1.47, 46.96], [-5.55, -3.62, 45.09], [-7.56, -1.87, 44.07], [-9.57, -3.62, 43.05], [-5.55, -1.48, 41.19], [-7.56, -4.02, 40.17], [-9.57, -1.47, 39.15], [-5.55, -3.62, 37.28], [-7.56, -1.87, 36.26], [-9.6, -3.61, 35.24], [-5.61, -1.49, 33.29], [-7.7, -4.0, 32.21], [-9.7, -1.35, 31.3], [-11.38, -7.84, 52.97], [-13.42, -6.14, 52.05], [-15.43, -7.88, 50.95], [-11.54, -5.75, 48.99], [-13.59, -8.32, 47.98], [-3.54, -5.77, 46.96], [-11.58, -7.92, 45.09], [-13.59, -6.17, 44.07], [-15.6, -7.92, 43.05], [-11.58, -5.77, 41.19], [-13.59, -8.32, 40.17], [-3.54, -5.77, 39.15], [-11.58, -7.92, 37.28], [-13.59, -6.17, 36.26], [-15.63, -7.91, 35.24], [-11.7, -5.73, 33.3], [-13.74, -8.31, 32.41], [-3.67, -5.65, 31.37], [-5.35, -7.84, 52.97], [-7.38, -6.14, 52.05], [-9.4, -7.88, 50.95], [-5.51, -5.75, 48.99], [-7.56, -8.32, 47.98], [-9.57, -5.77, 46.96], [-5.55, -7.92, 45.09], [-7.56, -6.17, 44.07], [-9.57, -7.92, 43.05], [-5.55, -5.77, 41.19], [-7.56, -8.32, 40.17], [-9.57, -5.77, 39.15], [-5.55, -7.92, 37.28], [-7.56, -6.17, 36.26], [-9.59, -7.91, 35.24], [-5.68, -5.7, 33.35], [-7.63, -8.29, 32.5], [-9.74, -5.74, 31.28]], "largest_force_eV_per_A": 0.025}, "run_times": ["structure search with the learned potential PET-MAD and D3 (228 atoms): 375 s on 16 vCPUs (AMD EPYC).", "r²SCAN+rVV10 potentials and edges of a bulk crystal in our DFT code, 2 runs (3 to 10 atoms): 4 to 6 s each on 16 vCPUs (AMD EPYC).", "HSE06 band edges of a bulk crystal in our DFT code, 2 runs (3 to 10 atoms): 7 to 19 s each on 16 vCPUs (AMD EPYC).", "r²SCAN+rVV10 relaxation of a slab in our DFT code, 3 runs (108 to 228 atoms): 137 to 1,124 s each on 16 vCPUs (AMD EPYC, Intel Xeon).", "r²SCAN+rVV10 single point of a slab in our DFT code, 3 runs (108 to 228 atoms): 65 to 513 s each on 16 vCPUs (AMD EPYC, Intel Xeon)."]}